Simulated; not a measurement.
{"series": "Adsorption of C4F8 on rutile SnO₂(110)", "what_changes": "how the surface is ended", "about": "These values are gathered from the members' own records, and the series may have further members that aren't given here. A pair of members is compared in the methods that have both. The methods disagree on it if two put it in opposite orders, each by more than any stated margin, and it's otherwise too close to tell if one is within that margin. Signs are counted likewise. A percentage is null where the mean size is within the margin. Agreement between methods doesn't show that they're right.", "quantities": [{"quantity": "adsorption energy, in eV", "methods_and_checks": ["Plane-wave PAW DFT, with one adsorbate in a periodic slab's cell. A learned potential proposed the poses, r²SCAN+rVV10 relaxed the best, and the other functionals took its lowest structure, which they relaxed again on metals and left as it was elsewhere, so another form may be lower in them. Each value is for the lowest structure found in which the adsorbate stays whole, counted from the clean slab and the free adsorbate, and is negative for binding. A member that reacted in every start, or in effect in its lowest structure, is missing. Reactions weren't searched for and no barrier was calculated, so a member with no remark on a lower product may be only metastable too. Members can also differ in their cell, as each one's coverage shows, and unlike surfaces in their slab's thickness and in how fully they're ended."], "members": [{"member": "bare rutile SnO₂(110)", "note": "0.8 per nm²; F partly bonded to the surface's Sn at 2.57 Å; its class is unchecked against measurements", "r²SCAN+rVV10": -0.7, "rev-vdW-DF2": -0.44, "RPBE-D3": -0.25, "HSE06-D3": -0.54, "ωB97M-V": -0.73}, {"member": "fluorinated rutile SnO₂(110), with 4.7 terminal F and 4.7 bridging F per nm²", "note": "0.8 per nm²; no bond to the surface; its class is unchecked against measurements", "r²SCAN+rVV10": -0.51, "rev-vdW-DF2": -0.29, "RPBE-D3": -0.16, "HSE06-D3": -0.32, "ωB97M-V": -0.48}, {"member": "hydroxylated rutile SnO₂(110), with 4.7 terminal OH and 4.7 bridging OH per nm²", "note": "0.8 per nm²; no bond to the surface; its class is unchecked against measurements", "r²SCAN+rVV10": -0.49, "rev-vdW-DF2": -0.32, "RPBE-D3": -0.23, "HSE06-D3": -0.33, "ωB97M-V": -0.47}], "agreement": {"margin": 0.05, "all methods": {"on_each_member's_sign": {"agree": 3, "disagree": 0}, "on_each_pair's_order": {"agree": 1, "disagree": 0, "too_close_to_tell": 2}}, "rev-vdW-DF2 against r²SCAN+rVV10": {"on_each_member's_sign": {"agree": 3, "disagree": 0}, "on_each_pair's_order": {"agree": 2, "disagree": 0, "too_close_to_tell": 1}, "mean_difference": 0.217, "mean_absolute_difference_as_percent_of_the_mean_size": 38.2, "mean_absolute_difference_in_changes_between_members_as_percent_of_their_mean_size": 42.9}, "RPBE-D3 against r²SCAN+rVV10": {"on_each_member's_sign": {"agree": 3, "disagree": 0}, "on_each_pair's_order": {"agree": 1, "disagree": 0, "too_close_to_tell": 2}, "mean_difference": 0.353, "mean_absolute_difference_as_percent_of_the_mean_size": 62.4, "mean_absolute_difference_in_changes_between_members_as_percent_of_their_mean_size": 90.5}, "HSE06-D3 against r²SCAN+rVV10": {"on_each_member's_sign": {"agree": 3, "disagree": 0}, "on_each_pair's_order": {"agree": 2, "disagree": 0, "too_close_to_tell": 1}, "mean_difference": 0.17, "mean_absolute_difference_as_percent_of_the_mean_size": 30.0, "mean_absolute_difference_in_changes_between_members_as_percent_of_their_mean_size": 14.3}, "ωB97M-V against r²SCAN+rVV10": {"on_each_member's_sign": {"agree": 3, "disagree": 0}, "on_each_pair's_order": {"agree": 2, "disagree": 0, "too_close_to_tell": 1}, "mean_difference": 0.00667, "mean_absolute_difference_as_percent_of_the_mean_size": 4.7, "mean_absolute_difference_in_changes_between_members_as_percent_of_their_mean_size": 28.6}}}]}